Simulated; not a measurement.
{"series": "Adsorption of CCTBA on bare oxides", "what_changes": "the oxide", "about": "These values are gathered from the members' own records, and the series may have further members that aren't given here. A pair of members is compared in the methods that have both. The methods disagree on it if two put it in opposite orders, each by more than any stated margin, and it's otherwise too close to tell if one is within that margin. Signs are counted likewise. A percentage is null where the mean size is within the margin. Agreement between methods doesn't show that they're right.", "quantities": [{"quantity": "adsorption energy, in eV", "methods_and_checks": ["Plane-wave PAW DFT, with one adsorbate in a periodic slab's cell. A learned potential proposed the poses, r²SCAN+rVV10 relaxed the best, and the other functionals took its lowest structure, which they relaxed again on metals and left as it was elsewhere, so another form may be lower in them. Each value is for the lowest structure found in which the adsorbate stays whole, counted from the clean slab and the free adsorbate, and is negative for binding. A member that reacted in every start, or in effect in its lowest structure, is missing. Reactions weren't searched for and no barrier was calculated, so a member with no remark on a lower product may be only metastable too. Members can also differ in their cell, as each one's coverage shows, and unlike surfaces in their slab's thickness and in how fully they're ended."], "members": [{"member": "bare MgO(100)", "note": "0.7 per nm²; O partly bonded to the surface's Mg at 2.48 Å; its class is unchecked against measurements", "r²SCAN+rVV10": -1.04, "rev-vdW-DF2": -0.78, "RPBE-D3": -1.07, "HSE06-D3": -1.4, "ωB97M-V": -1.03}, {"member": "bare α-Al₂O₃(0001)", "note": "0.7 per nm²; C bonded to the surface's O at 1.36 Å, with 1 Al–O bond of the slab opened; its class is unchecked against measurements", "r²SCAN+rVV10": -2.2, "rev-vdW-DF2": -1.83, "RPBE-D3": -1.59, "HSE06-D3": -2.33, "ωB97M-V": -2.07}, {"member": "bare α-quartz SiO₂(0001), closed by siloxane bridges", "note": "0.7 per nm²; no bond to the surface; its class is unchecked against measurements", "r²SCAN+rVV10": -0.72, "rev-vdW-DF2": -0.64, "RPBE-D3": -0.75, "HSE06-D3": -0.89, "ωB97M-V": -0.81}, {"member": "bare anatase TiO₂(101)", "note": "0.5 per nm²; O bonded to the surface's Ti at 2.60 Å; its class is unchecked against measurements", "r²SCAN+rVV10": -1.26, "rev-vdW-DF2": -0.92, "RPBE-D3": -0.96, "HSE06-D3": -1.41, "ωB97M-V": -1.31}, {"member": "bare Cu₂O(111)", "note": "0.8 per nm²; Co bonded to the surface's Cu at 2.45 Å, with 1 Co–C bond much stretched, with 2 Cu–O bonds of the slab opened; counted from a metastable form of the clean slab; its class is unchecked against measurements; its own record has a doubt", "r²SCAN+rVV10": -1.88, "rev-vdW-DF2": -1.3, "RPBE-D3": -1.27, "HSE06-D3": -1.54, "ωB97M-V": -0.79}, {"member": "bare β-Ga₂O₃(010)", "note": "0.7 per nm²; C bonded to the surface's O at 1.34 Å; counted from a metastable form of the clean slab; its class is unchecked against measurements", "r²SCAN+rVV10": -2.28, "rev-vdW-DF2": -1.62, "RPBE-D3": -1.14, "HSE06-D3": -2.28, "ωB97M-V": -2.23}, {"member": "bare bixbyite Y₂O₃(111)", "note": "0.5 per nm²; O bonded to the surface's Y at 2.42 Å; its class is unchecked against measurements", "r²SCAN+rVV10": -2.91, "rev-vdW-DF2": -2.37, "RPBE-D3": -1.97, "HSE06-D3": -3.08, "ωB97M-V": -2.71}, {"member": "bare monoclinic ZrO₂(-111)", "note": "0.8 per nm²; O bonded to the surface's Zr at 2.22 Å; the search also met a lower product of a reaction, at -2.07 eV in r²SCAN+rVV10; its class is unchecked against measurements", "r²SCAN+rVV10": -1.84, "rev-vdW-DF2": -1.36, "RPBE-D3": -0.83, "HSE06-D3": -2.0, "ωB97M-V": -1.75}, {"member": "bare bixbyite In₂O₃(111)", "note": "0.6 per nm²; C bonded to the surface's O at 1.31 Å, with 1 In–O bond of the slab opened; the search also met a lower product of a reaction, at -2.98 eV in r²SCAN+rVV10; that product may have a partly filled band, so its energy may depend more than usual on the coverage; its class is unchecked against measurements; its own record has a doubt", "r²SCAN+rVV10": -1.77, "rev-vdW-DF2": -1.07, "RPBE-D3": -0.68, "HSE06-D3": -1.92, "ωB97M-V": -1.76}, {"member": "bare rutile SnO₂(110)", "note": "0.8 per nm²; O bonded to the surface's Sn at 2.34 Å; its class is unchecked against measurements", "r²SCAN+rVV10": -1.57, "rev-vdW-DF2": -1.12, "RPBE-D3": -0.91, "HSE06-D3": -1.56, "ωB97M-V": -1.69}, {"member": "bare hexagonal La₂O₃(0001)", "note": "0.8 per nm²; O bonded to the surface's La at 2.56 Å; its class is unchecked against measurements", "r²SCAN+rVV10": -1.71, "rev-vdW-DF2": -1.24, "RPBE-D3": -0.78, "HSE06-D3": -2.14, "ωB97M-V": -1.43}, {"member": "bare monoclinic HfO₂(-111)", "note": "0.8 per nm²; O bonded to the surface's Hf at 2.20 Å; the search also met a lower product of a reaction, at -2.33 eV in r²SCAN+rVV10; its class is unchecked against measurements", "r²SCAN+rVV10": -1.96, "rev-vdW-DF2": -1.39, "RPBE-D3": -0.87, "HSE06-D3": -2.04, "ωB97M-V": -1.83}], "agreement": {"margin": 0.05, "all methods": {"on_each_member's_sign": {"agree": 12, "disagree": 0}, "on_each_pair's_order": {"agree": 34, "disagree": 26, "too_close_to_tell": 6}}, "rev-vdW-DF2 against r²SCAN+rVV10": {"on_each_member's_sign": {"agree": 12, "disagree": 0}, "on_each_pair's_order": {"agree": 61, "disagree": 2, "too_close_to_tell": 3}, "mean_difference": 0.458, "mean_absolute_difference_as_percent_of_the_mean_size": 26.0, "mean_absolute_difference_in_changes_between_members_as_percent_of_their_mean_size": 30.2}, "RPBE-D3 against r²SCAN+rVV10": {"on_each_member's_sign": {"agree": 12, "disagree": 0}, "on_each_pair's_order": {"agree": 42, "disagree": 18, "too_close_to_tell": 6}, "mean_difference": 0.693, "mean_absolute_difference_as_percent_of_the_mean_size": 39.9, "mean_absolute_difference_in_changes_between_members_as_percent_of_their_mean_size": 71.6}, "HSE06-D3 against r²SCAN+rVV10": {"on_each_member's_sign": {"agree": 12, "disagree": 0}, "on_each_pair's_order": {"agree": 56, "disagree": 5, "too_close_to_tell": 5}, "mean_difference": -0.121, "mean_absolute_difference_as_percent_of_the_mean_size": 10.2, "mean_absolute_difference_in_changes_between_members_as_percent_of_their_mean_size": 30.5}, "ωB97M-V against r²SCAN+rVV10": {"on_each_member's_sign": {"agree": 12, "disagree": 0}, "on_each_pair's_order": {"agree": 57, "disagree": 6, "too_close_to_tell": 3}, "mean_difference": 0.144, "mean_absolute_difference_as_percent_of_the_mean_size": 10.6, "mean_absolute_difference_in_changes_between_members_as_percent_of_their_mean_size": 43.7}}}]}